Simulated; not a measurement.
{"material": "Fm-3m CaSe(100) on Cmc2₁ Sr₂Nb₂O₇(010)", "family": "junctions of semiconductors and insulators", "design": {"substrate": "Sr2Nb2O7", "film": "CaSe", "fit": 1}, "method": "One abrupt interface between two stoichiometric slabs in vacuum, at 0 K, with the film strained to the substrate. Indices are on the axes of each space group's standard setting. Each crystal was relaxed beforehand in r²SCAN+rVV10 in VASP. The learned potential PET-MAD ranked its faces and endings, and with D3 chose the arrangement, and but for magnetic metals and some other magnets set the film's thinning and inner displacements and each slab's far face, which DFT holds as they are. r²SCAN+rVV10 in our DFT code (PAW, 480 eV, dipole correction) relaxed up to 6 Å on each side of the interface, and the same atoms of each slab alone, for up to three pairs of endings. The values are those of the pair with the highest work of separation less the cost of its two cuts, which is the potential's less what the bare slabs gain in DFT. Band edges are those of the unstrained bulk crystals in HSE06, plus any spin–orbit shift from r²SCAN in VASP, lined up by the atoms' potentials in each slab's middle, and followed to the interface along any field there.", "check_against_measurements": {"summary": "The valence offsets were compared with published measurements on 103 pairs, whatever face was measured, and the conduction offsets on 40, many of them derived from measured gaps. They were 0.91 and 0.93 eV off (root mean square). Half of the valence offsets were within 0.38 eV, but 19 missed by over 1 eV, and the worst by 3.9 eV. Sorted afterwards, those with a face that is said to be made neutral by a partly filled plane, or with a warning of a field, did no better than predicting no change, and those with a gap of over 6 eV were about 1.2 eV off. The work and the dipole are unchecked. About a fifth of the library was added after this comparison: most of its magnets, ordered alloys and semimetals, every crystal of over 24 atoms, and those with Pr, Nd or a noble gas.", "properties": {"valence offset": {"bar": "missed, with a mean error in a change of 0.92 eV, against a bar of 0.35 and 1.76 for predicting no change", "least_change_taken_as_resolved": "0.95 eV"}, "conduction offset": {"bar": "missed, with a mean error in a change of 0.70 eV, against a bar of 0.35 and 1.42 for predicting no change", "least_change_taken_as_resolved": "0.95 eV"}}}, "known_limit": "Our DFT code often warns that a k-mesh, which is shifted off Γ, lacks the crystal's symmetry. For 107 bulk crystals with that warning, the HSE06 gaps were within 0.1 eV of VASP's. Its effect on the slabs is untested.", "warnings": ["Nothing tests how far the two crystals would react in time, or whether this interface could be grown. Other faces, endings or oxygen contents can give very different values."], "substrate": {"formula": "Sr2Nb2O7", "space_group": "Cmc2_1", "lattice_lengths_A": [3.961, 26.652, 5.713], "face": "(010)", "cells_in_the_ending": 1, "outer_planes_before_relaxing": "SrO, O at 0.4 Å, Nb at 1.4 Å, O at 1.7 Å", "on_the_relaxed_bare_face": "each element's outermost atom lies at a depth of 0.0 Å for O, 0.7 Å for Sr and 1.3 Å for Nb", "hse06_gap_eV": 4.05, "r2scan_rvv10_gap_without_spin_orbit_coupling_eV": 3.18, "spin_orbit_coupling_included": true, "bare_ionisation_energy_eV": 7.69, "bare_electron_affinity_eV": 3.64}, "film": {"formula": "CaSe", "space_group": "Fm-3m", "lattice_lengths_A": [5.92, 5.92, 5.92], "face": "(100)", "cells_in_the_ending": 1, "outer_planes_before_relaxing": "CaSe, CaSe at 3.0 Å", "on_the_relaxed_bare_face": "each element's outermost atom lies at a depth of 0.0 Å for Se and 0.1 Å for Ca", "note": "The lattice lengths are the unstrained crystal's, and the bare levels the strained film's.", "hse06_gap_eV": 2.85, "r2scan_rvv10_gap_without_spin_orbit_coupling_eV": 2.46, "spin_orbit_coupling_included": true, "bare_ionisation_energy_eV": 4.98, "bare_electron_affinity_eV": 2.13}, "fit": "4 cells of CaSe(100) on 3 of Sr₂Nb₂O₇(010), with [001] along [001], in 67.9 Å² and 188 atoms; the film is strained by +0.4% and −3.5% in the plane and +0.8% along its normal", "values": {"valence_offset_eV": 2.96, "conduction_offset_eV": 1.75, "work_of_separation_J_per_m2": 0.51, "shortest_distance_across_A": 2.41, "interface_dipole_eV": 0.25, "alignment": "staggered (type II), with the lower conduction edge in Sr₂Nb₂O₇ and the higher valence edge in CaSe"}, "standard_errors": {}, "definitions": {"valence_offset_eV": "The film's valence edge less the substrate's.", "conduction_offset_eV": "The film's conduction edge less the substrate's.", "work_of_separation_J_per_m2": "The energy to part the interface into two relaxed slabs, with the film still strained.", "shortest_distance_across_A": "The shortest distance between an atom of the substrate and one of the film.", "interface_dipole_eV": "How far joining raises the film's levels against the substrate's, from where a common vacuum level puts them."}, "search": ["the learned potential PET-MAD, with D3's dispersion, relaxed 32 placings, and has a work of separation of 0.58 J/m² for this one", "Sr₂Nb₂O₇ ends, before relaxing and in one cell of its face, in SrO, O at 0.4 Å, Nb at 1.4 Å, O at 1.7 Å", "CaSe ends, before relaxing and in one cell of its face, in CaSe, CaSe at 3.0 Å"], "other_endings": [], "bonding": "shortest distance across 2.41 Å (Ca–O, the film's atom first); contacts within 1.17 times their covalent radii and 0.7 Å of both atoms' shortest: Ca–O 1.5 per nm² at 2.41 Å, Se–Sr 4.4 per nm² at 3.25–3.44 Å", "structure": {"cell_A": [[0.0, 5.713, 0.0], [-11.883, 0.0, 0.0], [0.0, 0.0, 60.48]], "symbols": "O Sr O Nb O O O Nb Sr O O O O Sr Nb O O O Nb O Sr O O Sr O Nb O O O Nb Sr O O O O Sr Nb O O O Nb O Sr O O Sr O Nb O O O Nb Sr O O O O Sr Nb O O O Nb O Sr O O Sr O Nb O O O Nb Sr O O O O Sr Nb O O O Nb O Sr O O Sr O Nb O O O Nb Sr O O O O Sr Nb O O O Nb O Sr O O Sr O Nb O O O Nb Sr O O O O Sr Nb O O O Nb O Sr O Ca Se Ca Se Ca Se Ca Se Ca Se Ca Se Ca Se Ca Se Ca Se Ca Se Ca Se Ca Se Ca Se Ca Se Ca Se Ca Se Ca Se Ca Se Ca Se Ca Se Ca Se Ca Se Ca Se Ca Se Ca Se Ca Se Ca Se Ca Se", "substrate_atoms": 132, "positions_from_the_learned_potential_A": [[-7.92, 1.04, 7.73], [-5.94, 2.41, 8.42], [-7.92, 3.89, 8.11], [-7.92, 5.46, 9.01], [-5.94, 5.67, 9.39], [-7.92, 1.75, 10.41], [-7.92, 4.61, 10.96], [-7.91, 2.88, 11.87], [-5.94, 0.02, 12.02], [-5.94, 2.99, 12.1], [-7.92, 1.42, 13.21], [-7.92, 4.28, 13.63], [-5.94, 0.14, 14.72], [-5.94, 2.87, 14.8], [-7.92, 0.01, 14.97], [-7.92, 1.74, 15.89], [-7.92, 4.56, 16.39], [-5.94, 2.88, 17.45], [-7.92, 2.69, 17.75], [-7.92, 1.18, 18.76], [-5.94, 5.35, 18.92], [-3.96, 3.9, 19.16], [-5.94, 1.04, 21.0], [-7.92, 2.5, 21.25], [-5.94, 4.04, 21.4], [-5.94, 5.55, 22.42], [-7.92, 0.03, 22.72], [-5.94, 1.7, 23.77], [-5.94, 4.6, 24.27], [-5.94, 2.86, 25.19], [-3.96, 0.02, 25.37], [-7.92, 3.0, 25.44], [-5.94, 1.42, 26.54], [-5.94, 4.28, 26.95], [-3.96, 0.24, 28.03], [-7.92, 2.89, 28.1], [-5.93, 0.03, 28.26], [-6.0, 1.73, 29.25], [-5.76, 4.57, 29.69], [-3.96, 2.36, 30.76], [-5.93, 2.66, 31.14], [-6.22, 1.23, 32.22], [-7.95, 5.23, 31.98], [-5.52, 4.0, 32.31], [-3.96, 1.04, 7.73], [-1.98, 2.41, 8.42], [-3.96, 3.89, 8.11], [-3.96, 5.46, 9.01], [-1.98, 5.67, 9.39], [-3.96, 1.75, 10.41], [-3.96, 4.61, 10.96], [-3.95, 2.88, 11.87], [-1.98, 0.02, 12.02], [-1.98, 2.99, 12.1], [-3.96, 1.42, 13.21], [-3.96, 4.28, 13.63], [-1.98, 0.14, 14.72], [-1.98, 2.87, 14.8], [-3.96, 0.01, 14.97], [-3.96, 1.74, 15.89], [-3.96, 4.56, 16.39], [-1.98, 2.88, 17.45], [-3.96, 2.69, 17.75], [-3.96, 1.18, 18.76], [-1.98, 5.35, 18.92], [-0.0, 3.9, 19.16], [-1.98, 1.04, 21.0], [-3.96, 2.5, 21.25], [-1.98, 4.04, 21.4], [-1.98, 5.55, 22.42], [-3.96, 0.03, 22.72], [-1.98, 1.7, 23.77], [-1.98, 4.6, 24.27], [-1.98, 2.86, 25.19], [-0.0, 0.02, 25.37], [-3.96, 3.0, 25.44], [-1.98, 1.42, 26.54], [-1.98, 4.28, 26.95], [-0.01, 0.1, 28.08], [-3.96, 2.88, 28.16], [-1.98, 0.03, 28.26], [-1.92, 1.73, 29.25], [-2.17, 4.56, 29.69], [-0.02, 3.02, 30.79], [-1.98, 2.66, 31.14], [-1.7, 1.23, 32.23], [-3.96, 5.64, 31.43], [-2.39, 4.0, 32.31], [-11.88, 1.04, 7.73], [-9.9, 2.41, 8.42], [-11.88, 3.89, 8.11], [-11.88, 5.46, 9.01], [-9.9, 5.67, 9.39], [-11.88, 1.75, 10.41], [-11.88, 4.61, 10.96], [-11.87, 2.88, 11.87], [-9.9, 0.02, 12.02], [-9.9, 2.99, 12.1], [0.0, 1.42, 13.21], [0.0, 4.28, 13.63], [-9.9, 0.14, 14.72], [-9.9, 2.87, 14.8], [0.0, 0.01, 14.97], [0.0, 1.74, 15.89], [0.0, 4.56, 16.39], [-9.9, 2.88, 17.45], [0.0, 2.69, 17.75], [0.0, 1.18, 18.76], [-9.9, 5.35, 18.92], [-7.92, 3.9, 19.16], [-9.9, 1.04, 21.0], [0.0, 2.5, 21.25], [-9.9, 4.04, 21.4], [-9.9, 5.55, 22.42], [0.0, 0.03, 22.72], [-9.9, 1.7, 23.77], [-9.9, 4.6, 24.27], [-9.9, 2.86, 25.19], [-7.92, 0.02, 25.37], [-11.88, 3.0, 25.44], [-9.9, 1.42, 26.54], [-9.9, 4.28, 26.95], [-7.91, 0.1, 28.08], [-0.0, 2.9, 28.1], [-9.9, 0.02, 28.29], [-9.9, 1.81, 29.15], [-9.9, 4.62, 29.75], [-7.9, 3.02, 30.79], [-9.9, 2.67, 31.06], [-9.9, 1.03, 31.76], [-11.85, 5.23, 31.98], [-9.9, 3.83, 32.54], [-3.96, 4.02, 52.63], [-3.96, 1.16, 52.75], [-3.96, 1.16, 49.75], [-3.96, 4.02, 49.72], [-3.96, 4.01, 46.76], [-3.96, 1.16, 46.76], [-3.96, 1.16, 43.78], [-3.96, 4.01, 43.78], [-3.96, 4.01, 40.8], [-3.96, 1.16, 40.8], [-3.96, 1.14, 37.77], [-3.96, 4.0, 37.77], [-3.96, 3.95, 34.54], [-3.96, 1.1, 34.75], [-9.9, 4.02, 52.63], [-9.9, 1.16, 52.75], [-9.9, 1.16, 49.75], [-9.9, 4.02, 49.72], [-9.9, 4.01, 46.76], [-9.9, 1.16, 46.76], [-9.9, 1.16, 43.78], [-9.9, 4.01, 43.78], [-9.9, 4.01, 40.8], [-9.9, 1.16, 40.8], [-9.9, 1.12, 37.8], [-9.9, 3.98, 37.9], [-9.9, 3.89, 34.93], [-9.9, 1.04, 34.87], [-6.93, 1.16, 52.63], [-6.93, 4.02, 52.75], [-6.93, 4.02, 49.75], [-6.93, 1.16, 49.72], [-6.93, 1.16, 46.76], [-6.93, 4.01, 46.76], [-6.93, 4.01, 43.78], [-6.93, 1.16, 43.78], [-6.93, 1.16, 40.8], [-6.93, 4.01, 40.8], [-6.93, 4.04, 37.83], [-6.92, 1.18, 37.85], [-6.85, 1.26, 34.92], [-7.01, 4.1, 34.93], [-0.99, 1.16, 52.63], [-0.99, 4.02, 52.75], [-0.99, 4.02, 49.75], [-0.99, 1.16, 49.72], [-0.99, 1.16, 46.76], [-0.99, 4.01, 46.76], [-0.99, 4.01, 43.78], [-0.99, 1.16, 43.78], [-0.99, 1.16, 40.8], [-0.99, 4.01, 40.8], [-1.0, 4.04, 37.83], [-1.01, 1.18, 37.85], [-1.07, 1.26, 34.91], [-0.91, 4.1, 34.93]], "relaxed_positions_A": [[-7.92, 1.04, 7.73], [-5.94, 2.41, 8.42], [-7.92, 3.89, 8.11], [-7.92, 5.46, 9.01], [-5.94, 5.67, 9.39], [-7.92, 1.75, 10.41], [-7.92, 4.61, 10.96], [-7.91, 2.88, 11.87], [-5.94, 0.02, 12.02], [-5.94, 2.99, 12.1], [-7.92, 1.42, 13.21], [-7.92, 4.28, 13.63], [-5.94, 0.14, 14.72], [-5.94, 2.87, 14.8], [-7.92, 0.01, 14.97], [-7.92, 1.74, 15.89], [-7.92, 4.56, 16.39], [-5.94, 2.88, 17.45], [-7.92, 2.69, 17.75], [-7.92, 1.18, 18.76], [-5.94, 5.35, 18.92], [-3.96, 3.9, 19.16], [-5.94, 1.04, 21.0], [-7.92, 2.5, 21.25], [-5.94, 4.04, 21.4], [-5.94, 5.55, 22.42], [-7.92, 0.03, 22.72], [-5.94, 1.7, 23.77], [-5.94, 4.6, 24.27], [-5.94, 2.86, 25.19], [-3.96, 0.02, 25.37], [-7.92, 3.0, 25.44], [-5.94, 1.42, 26.54], [-5.94, 4.28, 26.95], [-3.96, 0.24, 28.01], [-7.92, 2.9, 28.12], [-5.93, 0.03, 28.28], [-6.01, 1.72, 29.25], [-5.74, 4.55, 29.68], [-3.96, 2.38, 30.77], [-5.94, 2.68, 31.15], [-6.2, 1.23, 32.23], [-7.94, 5.23, 32.09], [-5.56, 4.01, 32.32], [-3.96, 1.04, 7.73], [-1.98, 2.41, 8.42], [-3.96, 3.89, 8.11], [-3.96, 5.46, 9.01], [-1.98, 5.67, 9.39], [-3.96, 1.75, 10.41], [-3.96, 4.61, 10.96], [-3.95, 2.88, 11.87], [-1.98, 0.02, 12.02], [-1.98, 2.99, 12.1], [-3.96, 1.42, 13.21], [-3.96, 4.28, 13.63], [-1.98, 0.14, 14.72], [-1.98, 2.87, 14.8], [-3.96, 0.01, 14.97], [-3.96, 1.74, 15.89], [-3.96, 4.56, 16.39], [-1.98, 2.88, 17.45], [-3.96, 2.69, 17.75], [-3.96, 1.18, 18.76], [-1.98, 5.35, 18.92], [0.0, 3.9, 19.16], [-1.98, 1.04, 21.0], [-3.96, 2.5, 21.25], [-1.98, 4.04, 21.4], [-1.98, 5.55, 22.42], [-3.96, 0.03, 22.72], [-1.98, 1.7, 23.77], [-1.98, 4.6, 24.27], [-1.98, 2.86, 25.19], [0.0, 0.02, 25.37], [-3.96, 3.0, 25.44], [-1.98, 1.42, 26.54], [-1.98, 4.28, 26.95], [-0.01, 0.1, 28.07], [-3.96, 2.89, 28.18], [-1.99, 0.03, 28.28], [-1.91, 1.72, 29.25], [-2.19, 4.55, 29.68], [-0.01, 3.03, 30.8], [-1.99, 2.68, 31.15], [-1.72, 1.23, 32.23], [-3.96, 5.68, 31.56], [-2.36, 4.01, 32.32], [-11.88, 1.04, 7.73], [-9.9, 2.41, 8.42], [-11.88, 3.89, 8.11], [-11.88, 5.46, 9.01], [-9.9, 5.67, 9.39], [-11.88, 1.75, 10.41], [-11.88, 4.61, 10.96], [-11.87, 2.88, 11.87], [-9.9, 0.02, 12.02], [-9.9, 2.99, 12.1], [0.0, 1.42, 13.21], [0.0, 4.28, 13.63], [-9.9, 0.14, 14.72], [-9.9, 2.87, 14.8], [0.0, 0.01, 14.97], [0.0, 1.74, 15.89], [0.0, 4.56, 16.39], [-9.9, 2.88, 17.45], [0.0, 2.69, 17.75], [0.0, 1.18, 18.76], [-9.9, 5.35, 18.92], [-7.92, 3.9, 19.16], [-9.9, 1.04, 21.0], [0.0, 2.5, 21.25], [-9.9, 4.04, 21.4], [-9.9, 5.55, 22.42], [0.0, 0.03, 22.72], [-9.9, 1.7, 23.77], [-9.9, 4.6, 24.27], [-9.9, 2.86, 25.19], [-7.92, 0.02, 25.37], [-11.88, 3.0, 25.44], [-9.9, 1.42, 26.54], [-9.9, 4.28, 26.95], [-7.92, 0.1, 28.07], [-0.0, 2.9, 28.12], [-9.9, 0.02, 28.3], [-9.9, 1.79, 29.16], [-9.9, 4.58, 29.74], [-7.91, 3.03, 30.8], [-9.9, 2.68, 31.08], [-9.9, 1.03, 31.75], [-11.86, 5.23, 32.09], [-9.9, 3.8, 32.58], [-3.96, 4.0, 52.68], [-3.96, 1.15, 52.8], [-3.95, 1.15, 49.81], [-3.96, 4.0, 49.77], [-3.96, 4.0, 46.82], [-3.96, 1.14, 46.82], [-3.96, 1.14, 43.84], [-3.96, 4.0, 43.84], [-3.96, 4.0, 40.85], [-3.96, 1.14, 40.85], [-3.96, 1.13, 37.85], [-3.96, 3.98, 37.8], [-3.96, 3.93, 34.69], [-3.96, 1.08, 34.81], [-9.9, 4.0, 52.68], [-9.9, 1.15, 52.8], [-9.89, 1.15, 49.81], [-9.9, 4.0, 49.77], [-9.9, 4.0, 46.82], [-9.9, 1.14, 46.82], [-9.9, 1.14, 43.84], [-9.9, 4.0, 43.84], [-9.9, 4.0, 40.85], [-9.9, 1.14, 40.85], [-9.9, 1.1, 37.87], [-9.9, 3.96, 37.94], [-9.9, 3.86, 34.99], [-9.9, 1.02, 34.88], [-6.93, 1.15, 52.68], [-6.93, 4.0, 52.8], [-6.92, 4.0, 49.81], [-6.93, 1.15, 49.77], [-6.93, 1.14, 46.82], [-6.93, 4.0, 46.82], [-6.93, 4.0, 43.84], [-6.93, 1.14, 43.84], [-6.93, 1.14, 40.85], [-6.93, 4.0, 40.85], [-6.93, 4.02, 37.91], [-6.92, 1.17, 37.9], [-6.86, 1.24, 35.0], [-7.0, 4.09, 34.98], [-0.99, 1.15, 52.68], [-0.99, 4.0, 52.8], [-0.98, 4.0, 49.81], [-0.99, 1.15, 49.77], [-0.99, 1.14, 46.82], [-0.99, 4.0, 46.82], [-0.99, 4.0, 43.84], [-0.99, 1.14, 43.84], [-0.99, 1.14, 40.85], [-0.99, 4.0, 40.85], [-0.99, 4.02, 37.91], [-1.0, 1.17, 37.9], [-1.07, 1.24, 35.0], [-0.92, 4.09, 34.98]], "largest_force_eV_per_A": 0.018}, "run_times": ["structure search with the learned potential PET-MAD and D3 (188 atoms): 417 s on 16 vCPUs (AMD EPYC).", "r²SCAN+rVV10 potentials and edges of a bulk crystal in our DFT code, 2 runs (2 to 22 atoms): 8 to 9 s each on 16 vCPUs (AMD EPYC).", "HSE06 band edges of a bulk crystal in our DFT code (22 atoms): 18 s on 60 vCPUs (AMD EPYC).", "HSE06 band edges of a bulk crystal in our DFT code (2 atoms): 5 s on 16 vCPUs (AMD EPYC).", "r²SCAN+rVV10 relaxation of a slab in our DFT code, 3 runs (56 to 188 atoms): 77 to 837 s each on 16 vCPUs (AMD EPYC, Intel Xeon).", "r²SCAN+rVV10 single point of a slab in our DFT code, 3 runs (56 to 188 atoms): 45 to 292 s each on 16 vCPUs (AMD EPYC, Intel Xeon)."]}